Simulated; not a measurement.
{"material": "Fm-3m LaAs(100) on P-4m2 InGaP₂(100) [zincblende (110)]", "family": "junctions of semiconductors and insulators", "design": {"substrate": "InGaP2", "film": "LaAs", "fit": 1}, "method": "Our DFT code. r²SCAN+rVV10 with PAW at 480 eV and a dipole correction, on two stoichiometric slabs that meet at one interface, in vacuum. A metal's slab is about 12 Å thick, and another's about 18 to 22 Å, or less in the densest crystals. The learned potential PET-MAD, with D3, thins the strained film, relaxes each slab's far face, and searches the placings of a few stored endings. It moves a magnetic metal, and some other magnets, only as a whole, and those thin as a usual metal does. For up to three pairs of endings, DFT then relaxes up to 6 Å on each side of the interface, with the rest of the film rigid, and the same atoms of each slab alone. The values are those of the pair with the highest work of separation less the cost of its two cuts, which is the potential's less what the bare slabs gain in DFT. Band edges are the unstrained bulk crystals' in HSE06, plus spin–orbit shifts from r²SCAN in VASP where an element is as heavy as Cu (in a magnet, only with Se, Br, Te or I). They are lined up by the atoms' potentials in each slab's middle, and followed to the interface along any field there. Where a metal's carriers enter r²SCAN's own bands, they are read just behind the relaxed atoms. The crystals were relaxed once beforehand in VASP's r²SCAN+rVV10, and PET-MAD ranked their faces.", "check_against_measurements": {"summary": "The valence offsets were compared with published measurements on 103 pairs, whatever face was measured, and the conduction offsets on 40, many of them derived from measured gaps. They were 0.91 and 0.93 eV off (root mean square). Half of the valence offsets were within 0.38 eV, but 19 missed by over 1 eV, and the worst by 3.9 eV. Sorted afterwards, those with a face that is said to be made neutral by a partly filled plane, or with a warning of a field, did no better than predicting no change, and those with a gap of over 6 eV were about 1.2 eV off. The work and the dipole are unchecked. About a fifth of the library was added after this comparison: most of its magnets, ordered alloys and semimetals, every crystal of over 24 atoms, and those with Pr, Nd or a noble gas.", "properties": {"valence offset": {"bar": "missed, with a mean error in a change of 0.92 eV, against a bar of 0.35 and 1.76 for predicting no change", "least_change_taken_as_resolved": "0.95 eV"}, "conduction offset": {"bar": "missed, with a mean error in a change of 0.70 eV, against a bar of 0.35 and 1.42 for predicting no change", "least_change_taken_as_resolved": "0.95 eV"}}}, "known_limit": "Our DFT code often warns that a k-mesh, which is shifted off Γ, lacks the crystal's symmetry. For 107 bulk crystals with that warning, the HSE06 gaps were within 0.1 eV of VASP's. Its effect on the slabs is untested.", "no_result": "LaAs has no gap in HSE06 with spin–orbit coupling.", "run_times": ["r²SCAN+rVV10 potentials and edges of a bulk crystal in our DFT code, 2 runs (2 to 4 atoms): 5 s each on 16 vCPUs (AMD EPYC).", "HSE06 band edges of a bulk crystal in our DFT code, 2 runs (2 to 4 atoms): 5 to 8 s each on 16 vCPUs (AMD EPYC).", "structure search with the learned potential PET-MAD and D3 (216 atoms): 316 s on 16 vCPUs (AMD EPYC)."]}